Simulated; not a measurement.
{"formula": "Nb10Ge6S", "space_group": "P-31m", "property": "Bader charges", "method": {"name": "r²SCAN, with Bader's analysis of the density", "program": "our DFT code", "known_error": "In our tests on over 100 crystals, our DFT code's and VASP's mean charges of an element differed by 0.01 e in the median, and by about 0.3 e at most, in perchlorates, where our DFT code's match a calculation with all the electrons."}, "notes": ["Sites are numbered by element in the order of the structure's list, and are given only where an element's atoms differ by 0.05 e or more.", "A Bader charge is not an oxidation state: in a salt it's usually smaller, and in an alloy it also counts how the atoms share the space.", "Our own script averages the atoms' charges, and gives any maximum of the density on a bond between two like atoms of a non-metal or metalloid to those atoms.", "Electrons between the atoms, as in an electride, count as an atom's unless the density has a maximum there."], "values": {"mean_charges_e": {"Nb": 0.88, "Ge": -1.21, "S": -1.47}, "charges_of_unlike_sites_e": {"Nb1": 0.8, "Nb2": 0.76, "Nb3": 0.94}, "mean_basin_volumes_Å3": {"Nb": 15.1, "Ge": 18.6, "S": 16.7}}, "structure": {"cell": {"a": 7.773, "c": 5.344}, "sites": [["Nb", "2c", "1/3", "2/3", 0], ["Nb", "2d", "1/3", "2/3", 0.5], ["Nb", "6k", 0.2553, 0, 0.261], ["Ge", "6k", 0.3956, 0, 0.7483], ["S", "1a", 0, 0, 0]], "relaxed_in": "r²SCAN", "starting_structure": "a guess, made by putting other elements into another crystal's structure, and relaxing or resizing it with learned potentials"}, "ground_state": {"method": "r²SCAN", "program": "our DFT code", "energy_above_hull_meV_per_atom": 2, "magnetic_order": "none"}, "run_times": {"this_property": ["Our DFT code, r²SCAN single point with Bader charges (17 atoms, 324 k-points): 25 s on 16 vCPUs (Intel Xeon)."]}}